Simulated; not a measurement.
{"formula": "LuTeAt", "space_group": "Pmmn", "property": "Bader charges", "method": {"name": "r²SCAN+rVV10, with Bader's analysis of the density", "program": "our DFT code", "known_error": "In our tests on over 100 crystals, our DFT code's and VASP's mean charges of an element differed by 0.01 e in the median, and by about 0.3 e at most, in perchlorates, where our DFT code's match a calculation with all the electrons."}, "notes": ["A Bader charge is not an oxidation state: in a salt it's usually smaller, and in an alloy it also counts how the atoms share the space.", "Our own script averages the atoms' charges, and gives any maximum of the density on a bond between two like atoms of a non-metal or metalloid to those atoms.", "The values leave out spin–orbit coupling.", "The remaining notes are on the crystal's structure and ground state.", "Nearly all the compounds of At from which the hull is built are copies of like elements' compounds, so a missing competing phase is likelier than usual.", "Spin–orbit coupling, left out unless a result names it, is strong in At. In our r²SCAN tests it raised four astatides' formation energies by 0.2 eV per At atom, lowered KAtF₄'s by as much, and narrowed the astatides' gaps by up to 0.9 eV.", "The gap in r²SCAN+rVV10 is typically 20 to 30% too narrow, by our tests.", "With spin–orbit coupling a gap in r²SCAN+rVV10 is usually too narrow, so it needn't be nearer the real one than the gap without."], "structure": {"origin_choice": 2, "cell": {"a": 4.268, "b": 5.993, "c": 8.808}, "sites": [["Lu", "2a", 0.25, 0.25, 0.1267], ["Te", "2b", 0.25, 0.75, 0.1146], ["At", "2b", 0.25, 0.75, 0.6229]], "relaxed_in": "r²SCAN+rVV10", "starting_structure": "a guess, made by putting other elements into a structure that a learned potential had relaxed, and scaling its cell"}, "values": {"mean_charges_e": {"Lu": 1.82, "Te": -1.22, "At": -0.61}, "mean_basin_volumes_Å3": {"Lu": 15.8, "Te": 44.5, "At": 52.2}}, "ground_state": {"method": "r²SCAN+rVV10", "program": "our DFT code", "energy_above_hull_meV_per_atom": 2, "magnetic_order": "none"}, "run_times": {"this_property": ["Our DFT code, r²SCAN+rVV10 single point with Bader charges (6 atoms, 180 k-points): 44 s on 4 vCPUs (Intel Xeon)."]}}